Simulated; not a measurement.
{"series": "Thermal ALD from Ni(CO)4 and Al(CH3)3 and then H2", "what_changes": "the film or its face", "about": "These values are gathered from the members' own records, and the series may have further members that aren't given here. A pair of members is compared in the methods that have both. The methods disagree on it if two put it in opposite orders, each by more than any stated margin, and it's otherwise too close to tell if one is within that margin. Signs are counted likewise. A percentage is null where the mean size is within the margin. Agreement between methods doesn't show that they're right.", "quantities": [{"quantity": "the lowest temperature at which the precursor by itself goes on depositing its metal, or a carbide, nitride, oxide or phosphide of it, in K", "methods_and_checks": ["Our own mean-field simulations of thermal ALD on one face of the film, every 25 °C from 50 to 650 °C, with rate constants from plane-wave DFT: rev-vdW-DF2's structures and vibrations, and each functional's single points. Doses are 10 Pa of the precursor for 2 s and 100 Pa of each co-reactant for 10 s. optB88-vdW is close kin to rev-vdW-DF2, and RPBE has no dispersion, which can give a molecule a false barrier to landing. The model has only the film's own surface and buries free carbon only where a quantity says so, so it can miss the decomposition that ends a real window. It assumes that by-products never return, so that an uphill cycle can run, that a dose of Si or B limits itself, and that just one layer of a compound film can react in a cycle, and mixes freely. It also assumes that H and a co-reactant's own species don't crowd the precursor's, though in DFT's layers they do. Many windows rest on that, so a note gives rev-vdW-DF2's value with shared crowding where it differs. Each cycle has its own list of steps, whose choice can change a carbon-bearing precursor's growth hundreds of times, and decide whether there is any. A full layer can jam, since a step's products need their whole size in it, which can give a false lack of growth. Growth can be very sensitive to those sizes: making one residue 7% smaller cut one cycle's a hundredfold, and giving fragments that differ only in H their own sizes, in place of one, moved some onsets by over 200 K, in several functionals alike. Growth counts as the film's where it's near its composition, the precursor doesn't go on depositing with its residues, and no one foreign solid stays favoured, with over one atom a nm² of its foreign elements on the face, through all the doses (in unlimited growth, the precursor's) of the last cycle, or of most of the last ones where they swing. One usually is after some dose, so a real film may be impure. Growth doesn't count as self-limited where a longer dose of the precursor, or of a co-reactant with Al or Zn, was found to raise the deposit steeply, to several layers. All four functionals put every checked deposition from a halide, a carbonyl or RuO4 too far uphill, by about half of its enthalpy's mean size, so a lack of growth, or etching, may be false even where they agree. This model missed our pass mark against published processes (70% of each outcome right, and temperatures within 50 K, better than guessing their median and 75% in order). So did an earlier version, whose cases guided its changes. It ran at its own doses, on flat faces, and is fitted to no case, but wasn't built blind to any. Growth counted, self-limited or not, at any temperature that the paper tried, unless one foreign solid stayed favoured. The figures are rev-vdW-DF2's. Its new cases are too few for a pass. Of 6 processes that grew the metal, it grew it in 3, but all of those are just old cases with one more dose. In 6 that grew an oxide or a nitride, it grew no metal, but nothing else either. For 7 precursors, its temperatures of decomposition were a mean 219 K from the published ones (42% of the absolute temperature; +162 K with its sign), or 120 K (23%; +40 K) if their carbon can become graphite, against 85 K for guessing their median. Many of the published ones are only upper bounds, and one is disputed. On the old cases, which are no test of the changes, it grew the metal in 19 of the 24 that did (RPBE in 4, and rev-vdW-DF2 in 2 if every adsorbate crowds every other), and wrongly in 3 of the 11 that didn't. It was off by 78 K (16%; +58 K) in 18 lowest reported temperatures of growth, against 47 K for guessing, and by 267 K (50%; +255 K) in 8 of decomposition, or 126 K (24%; +37 K) with graphite, against 86 K. Temperatures outside 50 to 650 °C count as those ends, and without graphite 9 of the 15 precursors didn't decompose below 650 °C. Most of the processes that grew the metal burn the ligands of Ru, Rh or Ir, and none confirms the model's growth from a chloride, or of a silicide or an aluminide. The model also missed our pass mark on published processes for Co, Cu, Ni, Pt, W and four nitrides, with no silicide or aluminide among them. They were listed beforehand, but the model was then changed after runs on closely related cycles, and a few weren't calculated. In rev-vdW-DF2 it grew the metal in 13 of 15 that did (7 if every adsorbate crowds every other, and 4 in RPBE), though two of those were only a Cu precursor's own decomposition. The count stayed at 13 until more of nitrogen's steps were added, which made it 14, but that came after these results had been seen, so the gain is no test. It grew the metal in just 2 of 12 more that had been set aside as poorer tests. It grew a conducting nitride in 2 of 10 that did, and only from 450 °C. Of 28 that gave an oxide, another nitride or nothing, it wrongly grew the conductor in 11 (4 with that crowding), and nothing in 14. With O₂ or O₃ as the only co-reactant, all 12 processes of Co, Cu, Ni and W really gave oxides, but it gave the metal in 7. It was off by a mean 122 K (23% of the absolute temperature; +89 K with its sign) in 11 lowest reported temperatures of growth, most of all on the nitrides, against 79 K for guessing their median. In 11 temperatures of decomposition, many only bounds and none on Cu or Ni, it was off by 264 K (51%; +264 K), or 135 K (26%; +84 K) with graphite, against 66 K. Those figures count as 650 °C the 2 that didn't grow below that, and the 7 that didn't decompose (1 with graphite)."], "members": [{"member": "NiAl(100)", "note": "With shared crowding, 398 K. Any metal from the precursor by itself grows at this compound face's rates, though it would soon cover the face, so such growth may be false. The precursor's carbon has no sink in the model's main runs, so any that stays shuts the face, and limits the growth by assumption. A lack of deposition by the precursor alone, or a window's upper end, is therefore no sign that it's stable. In the other limit, if its carbon can also become graphite with no barrier, which may be too easy, the precursor alone first goes on depositing at 125 °C in rev-vdW-DF2. Only bare C atoms and chains become graphite, so any other fragments can jam the face, and delay that by over 100 K. Near or below the simulated amounts of O*, DFT's layers rebuild the face or react, so their saturation is unsure, and a real face may go on reacting.", "rev-vdW-DF2": 373.0, "r²SCAN+rVV10": 423.0, "optB88-vdW": 373.0, "RPBE": 523.0}, {"member": "NiAl(110)", "note": "Perhaps lower in rev-vdW-DF2, optB88-vdW and RPBE. With shared crowding, 348 K. Any metal from the precursor by itself grows at this compound face's rates, though it would soon cover the face, so such growth may be false. The precursor's carbon has no sink in the model's main runs, so any that stays shuts the face, and limits the growth by assumption. A lack of deposition by the precursor alone, or a window's upper end, is therefore no sign that it's stable. In the other limit, if its carbon can also become graphite with no barrier, which may be too easy, the precursor alone first goes on depositing at 50 °C in rev-vdW-DF2. Only bare C atoms and chains become graphite, so any other fragments can jam the face, and delay that by over 100 K.", "rev-vdW-DF2": 323.0, "r²SCAN+rVV10": 348.0, "optB88-vdW": 323.0, "RPBE": 323.0}, {"member": "Ni₂Al₃(10-11)", "note": "No temperature can be given in RPBE. Perhaps lower in optB88-vdW. With shared crowding, 373 K. Any metal from the precursor by itself grows at this compound face's rates, though it would soon cover the face, so such growth may be false. The precursor's carbon has no sink in the model's main runs, so any that stays shuts the face, and limits the growth by assumption. A lack of deposition by the precursor alone, or a window's upper end, is therefore no sign that it's stable. In the other limit, if its carbon can also become graphite with no barrier, which may be too easy, the precursor alone first goes on depositing at 75 °C in rev-vdW-DF2. Only bare C atoms and chains become graphite, so any other fragments can jam the face, and delay that by over 100 K. Near or below the simulated amounts of C*, DFT's layers rebuild the face or react, so their saturation is unsure, and a real face may go on reacting.", "rev-vdW-DF2": 348.0, "r²SCAN+rVV10": 398.0, "optB88-vdW": 323.0}], "agreement": {"margin": 25.0, "all methods but RPBE": {"on_each_member's_sign": {"agree": 3, "disagree": 0}, "on_each_pair's_order": {"agree": 1, "disagree": 0, "too_close_to_tell": 2}}, "all methods": {"on_each_member's_sign": {"agree": 3, "disagree": 0}, "on_each_pair's_order": {"agree": 1, "disagree": 0, "too_close_to_tell": 2}}, "r²SCAN+rVV10 against rev-vdW-DF2": {"on_each_member's_sign": {"agree": 3, "disagree": 0}, "on_each_pair's_order": {"agree": 1, "disagree": 0, "too_close_to_tell": 2}, "mean_difference": 41.7, "mean_absolute_difference_as_percent_of_the_mean_size": 12.0, "mean_absolute_difference_in_changes_between_members_as_percent_of_their_mean_size": 50.0}, "optB88-vdW against rev-vdW-DF2": {"on_each_member's_sign": {"agree": 3, "disagree": 0}, "on_each_pair's_order": {"agree": 1, "disagree": 0, "too_close_to_tell": 2}, "mean_difference": -8.33, "mean_absolute_difference_as_percent_of_the_mean_size": 2.4, "mean_absolute_difference_in_changes_between_members_as_percent_of_their_mean_size": 50.0}, "RPBE against rev-vdW-DF2": {"on_each_member's_sign": {"agree": 2, "disagree": 0}, "on_each_pair's_order": {"agree": 1, "disagree": 0}, "mean_difference": 75.0, "mean_absolute_difference_as_percent_of_the_mean_size": 21.6, "mean_absolute_difference_in_changes_between_members_as_percent_of_their_mean_size": 300.0}}}, {"quantity": "the lowest temperature at which one dose of the precursor by itself leaves a C atom a nm² in broken ligands, in K", "methods_and_checks": ["Our own mean-field simulations of thermal ALD on one face of the film, every 25 °C from 50 to 650 °C, with rate constants from plane-wave DFT: rev-vdW-DF2's structures and vibrations, and each functional's single points. Doses are 10 Pa of the precursor for 2 s and 100 Pa of each co-reactant for 10 s. optB88-vdW is close kin to rev-vdW-DF2, and RPBE has no dispersion, which can give a molecule a false barrier to landing. The model has only the film's own surface and buries free carbon only where a quantity says so, so it can miss the decomposition that ends a real window. It assumes that by-products never return, so that an uphill cycle can run, that a dose of Si or B limits itself, and that just one layer of a compound film can react in a cycle, and mixes freely. It also assumes that H and a co-reactant's own species don't crowd the precursor's, though in DFT's layers they do. Many windows rest on that, so a note gives rev-vdW-DF2's value with shared crowding where it differs. Each cycle has its own list of steps, whose choice can change a carbon-bearing precursor's growth hundreds of times, and decide whether there is any. A full layer can jam, since a step's products need their whole size in it, which can give a false lack of growth. Growth can be very sensitive to those sizes: making one residue 7% smaller cut one cycle's a hundredfold, and giving fragments that differ only in H their own sizes, in place of one, moved some onsets by over 200 K, in several functionals alike. Growth counts as the film's where it's near its composition, the precursor doesn't go on depositing with its residues, and no one foreign solid stays favoured, with over one atom a nm² of its foreign elements on the face, through all the doses (in unlimited growth, the precursor's) of the last cycle, or of most of the last ones where they swing. One usually is after some dose, so a real film may be impure. Growth doesn't count as self-limited where a longer dose of the precursor, or of a co-reactant with Al or Zn, was found to raise the deposit steeply, to several layers. All four functionals put every checked deposition from a halide, a carbonyl or RuO4 too far uphill, by about half of its enthalpy's mean size, so a lack of growth, or etching, may be false even where they agree. This model missed our pass mark against published processes (70% of each outcome right, and temperatures within 50 K, better than guessing their median and 75% in order). So did an earlier version, whose cases guided its changes. It ran at its own doses, on flat faces, and is fitted to no case, but wasn't built blind to any. Growth counted, self-limited or not, at any temperature that the paper tried, unless one foreign solid stayed favoured. The figures are rev-vdW-DF2's. Its new cases are too few for a pass. Of 6 processes that grew the metal, it grew it in 3, but all of those are just old cases with one more dose. In 6 that grew an oxide or a nitride, it grew no metal, but nothing else either. For 7 precursors, its temperatures of decomposition were a mean 219 K from the published ones (42% of the absolute temperature; +162 K with its sign), or 120 K (23%; +40 K) if their carbon can become graphite, against 85 K for guessing their median. Many of the published ones are only upper bounds, and one is disputed. On the old cases, which are no test of the changes, it grew the metal in 19 of the 24 that did (RPBE in 4, and rev-vdW-DF2 in 2 if every adsorbate crowds every other), and wrongly in 3 of the 11 that didn't. It was off by 78 K (16%; +58 K) in 18 lowest reported temperatures of growth, against 47 K for guessing, and by 267 K (50%; +255 K) in 8 of decomposition, or 126 K (24%; +37 K) with graphite, against 86 K. Temperatures outside 50 to 650 °C count as those ends, and without graphite 9 of the 15 precursors didn't decompose below 650 °C. Most of the processes that grew the metal burn the ligands of Ru, Rh or Ir, and none confirms the model's growth from a chloride, or of a silicide or an aluminide. The model also missed our pass mark on published processes for Co, Cu, Ni, Pt, W and four nitrides, with no silicide or aluminide among them. They were listed beforehand, but the model was then changed after runs on closely related cycles, and a few weren't calculated. In rev-vdW-DF2 it grew the metal in 13 of 15 that did (7 if every adsorbate crowds every other, and 4 in RPBE), though two of those were only a Cu precursor's own decomposition. The count stayed at 13 until more of nitrogen's steps were added, which made it 14, but that came after these results had been seen, so the gain is no test. It grew the metal in just 2 of 12 more that had been set aside as poorer tests. It grew a conducting nitride in 2 of 10 that did, and only from 450 °C. Of 28 that gave an oxide, another nitride or nothing, it wrongly grew the conductor in 11 (4 with that crowding), and nothing in 14. With O₂ or O₃ as the only co-reactant, all 12 processes of Co, Cu, Ni and W really gave oxides, but it gave the metal in 7. It was off by a mean 122 K (23% of the absolute temperature; +89 K with its sign) in 11 lowest reported temperatures of growth, most of all on the nitrides, against 79 K for guessing their median. In 11 temperatures of decomposition, many only bounds and none on Cu or Ni, it was off by 264 K (51%; +264 K), or 135 K (26%; +84 K) with graphite, against 66 K. Those figures count as 650 °C the 2 that didn't grow below that, and the 7 that didn't decompose (1 with graphite)."], "members": [{"member": "NiAl(100)", "note": "Perhaps lower in rev-vdW-DF2, optB88-vdW and RPBE. Any metal from the precursor by itself grows at this compound face's rates, though it would soon cover the face, so such growth may be false. The precursor's carbon has no sink in the model's main runs, so any that stays shuts the face, and limits the growth by assumption. A lack of deposition by the precursor alone, or a window's upper end, is therefore no sign that it's stable. In the other limit, if its carbon can also become graphite with no barrier, which may be too easy, the precursor alone first goes on depositing at 125 °C in rev-vdW-DF2. Only bare C atoms and chains become graphite, so any other fragments can jam the face, and delay that by over 100 K. Near or below the simulated amounts of O*, DFT's layers rebuild the face or react, so their saturation is unsure, and a real face may go on reacting.", "rev-vdW-DF2": 323.0, "r²SCAN+rVV10": 373.0, "optB88-vdW": 323.0, "RPBE": 323.0}, {"member": "NiAl(110)", "note": "None up to 923 K in RPBE. With shared crowding, none. Any metal from the precursor by itself grows at this compound face's rates, though it would soon cover the face, so such growth may be false. The precursor's carbon has no sink in the model's main runs, so any that stays shuts the face, and limits the growth by assumption. A lack of deposition by the precursor alone, or a window's upper end, is therefore no sign that it's stable. In the other limit, if its carbon can also become graphite with no barrier, which may be too easy, the precursor alone first goes on depositing at 50 °C in rev-vdW-DF2. Only bare C atoms and chains become graphite, so any other fragments can jam the face, and delay that by over 100 K.", "rev-vdW-DF2": 748.0, "r²SCAN+rVV10": 673.0, "optB88-vdW": 823.0}, {"member": "Ni₂Al₃(10-11)", "note": "None up to 923 K in RPBE. Any metal from the precursor by itself grows at this compound face's rates, though it would soon cover the face, so such growth may be false. The precursor's carbon has no sink in the model's main runs, so any that stays shuts the face, and limits the growth by assumption. A lack of deposition by the precursor alone, or a window's upper end, is therefore no sign that it's stable. In the other limit, if its carbon can also become graphite with no barrier, which may be too easy, the precursor alone first goes on depositing at 75 °C in rev-vdW-DF2. Only bare C atoms and chains become graphite, so any other fragments can jam the face, and delay that by over 100 K. Near or below the simulated amounts of C*, DFT's layers rebuild the face or react, so their saturation is unsure, and a real face may go on reacting.", "rev-vdW-DF2": 398.0, "r²SCAN+rVV10": 473.0, "optB88-vdW": 348.0}], "agreement": {"margin": 25.0, "all methods but RPBE": {"on_each_member's_sign": {"agree": 3, "disagree": 0}, "on_each_pair's_order": {"agree": 2, "disagree": 0, "too_close_to_tell": 1}}, "all methods": {"on_each_member's_sign": {"agree": 3, "disagree": 0}, "on_each_pair's_order": {"agree": 2, "disagree": 0, "too_close_to_tell": 1}}, "r²SCAN+rVV10 against rev-vdW-DF2": {"on_each_member's_sign": {"agree": 3, "disagree": 0}, "on_each_pair's_order": {"agree": 3, "disagree": 0}, "mean_difference": 16.7, "mean_absolute_difference_as_percent_of_the_mean_size": 13.6, "mean_absolute_difference_in_changes_between_members_as_percent_of_their_mean_size": 35.3}, "optB88-vdW against rev-vdW-DF2": {"on_each_member's_sign": {"agree": 3, "disagree": 0}, "on_each_pair's_order": {"agree": 2, "disagree": 0, "too_close_to_tell": 1}, "mean_difference": 8.33, "mean_absolute_difference_as_percent_of_the_mean_size": 8.5, "mean_absolute_difference_in_changes_between_members_as_percent_of_their_mean_size": 29.4}}}, {"quantity": "the lowest temperature at which the precursor by itself goes on depositing if its carbon can also become graphite with no barrier, in K", "methods_and_checks": ["Our own mean-field simulations of thermal ALD on one face of the film, every 25 °C from 50 to 650 °C, with rate constants from plane-wave DFT: rev-vdW-DF2's structures and vibrations, and each functional's single points. Doses are 10 Pa of the precursor for 2 s and 100 Pa of each co-reactant for 10 s. optB88-vdW is close kin to rev-vdW-DF2, and RPBE has no dispersion, which can give a molecule a false barrier to landing. The model has only the film's own surface and buries free carbon only where a quantity says so, so it can miss the decomposition that ends a real window. It assumes that by-products never return, so that an uphill cycle can run, that a dose of Si or B limits itself, and that just one layer of a compound film can react in a cycle, and mixes freely. It also assumes that H and a co-reactant's own species don't crowd the precursor's, though in DFT's layers they do. Many windows rest on that, so a note gives rev-vdW-DF2's value with shared crowding where it differs. Each cycle has its own list of steps, whose choice can change a carbon-bearing precursor's growth hundreds of times, and decide whether there is any. A full layer can jam, since a step's products need their whole size in it, which can give a false lack of growth. Growth can be very sensitive to those sizes: making one residue 7% smaller cut one cycle's a hundredfold, and giving fragments that differ only in H their own sizes, in place of one, moved some onsets by over 200 K, in several functionals alike. Growth counts as the film's where it's near its composition, the precursor doesn't go on depositing with its residues, and no one foreign solid stays favoured, with over one atom a nm² of its foreign elements on the face, through all the doses (in unlimited growth, the precursor's) of the last cycle, or of most of the last ones where they swing. One usually is after some dose, so a real film may be impure. Growth doesn't count as self-limited where a longer dose of the precursor, or of a co-reactant with Al or Zn, was found to raise the deposit steeply, to several layers. All four functionals put every checked deposition from a halide, a carbonyl or RuO4 too far uphill, by about half of its enthalpy's mean size, so a lack of growth, or etching, may be false even where they agree. This model missed our pass mark against published processes (70% of each outcome right, and temperatures within 50 K, better than guessing their median and 75% in order). So did an earlier version, whose cases guided its changes. It ran at its own doses, on flat faces, and is fitted to no case, but wasn't built blind to any. Growth counted, self-limited or not, at any temperature that the paper tried, unless one foreign solid stayed favoured. The figures are rev-vdW-DF2's. Its new cases are too few for a pass. Of 6 processes that grew the metal, it grew it in 3, but all of those are just old cases with one more dose. In 6 that grew an oxide or a nitride, it grew no metal, but nothing else either. For 7 precursors, its temperatures of decomposition were a mean 219 K from the published ones (42% of the absolute temperature; +162 K with its sign), or 120 K (23%; +40 K) if their carbon can become graphite, against 85 K for guessing their median. Many of the published ones are only upper bounds, and one is disputed. On the old cases, which are no test of the changes, it grew the metal in 19 of the 24 that did (RPBE in 4, and rev-vdW-DF2 in 2 if every adsorbate crowds every other), and wrongly in 3 of the 11 that didn't. It was off by 78 K (16%; +58 K) in 18 lowest reported temperatures of growth, against 47 K for guessing, and by 267 K (50%; +255 K) in 8 of decomposition, or 126 K (24%; +37 K) with graphite, against 86 K. Temperatures outside 50 to 650 °C count as those ends, and without graphite 9 of the 15 precursors didn't decompose below 650 °C. Most of the processes that grew the metal burn the ligands of Ru, Rh or Ir, and none confirms the model's growth from a chloride, or of a silicide or an aluminide. The model also missed our pass mark on published processes for Co, Cu, Ni, Pt, W and four nitrides, with no silicide or aluminide among them. They were listed beforehand, but the model was then changed after runs on closely related cycles, and a few weren't calculated. In rev-vdW-DF2 it grew the metal in 13 of 15 that did (7 if every adsorbate crowds every other, and 4 in RPBE), though two of those were only a Cu precursor's own decomposition. The count stayed at 13 until more of nitrogen's steps were added, which made it 14, but that came after these results had been seen, so the gain is no test. It grew the metal in just 2 of 12 more that had been set aside as poorer tests. It grew a conducting nitride in 2 of 10 that did, and only from 450 °C. Of 28 that gave an oxide, another nitride or nothing, it wrongly grew the conductor in 11 (4 with that crowding), and nothing in 14. With O₂ or O₃ as the only co-reactant, all 12 processes of Co, Cu, Ni and W really gave oxides, but it gave the metal in 7. It was off by a mean 122 K (23% of the absolute temperature; +89 K with its sign) in 11 lowest reported temperatures of growth, most of all on the nitrides, against 79 K for guessing their median. In 11 temperatures of decomposition, many only bounds and none on Cu or Ni, it was off by 264 K (51%; +264 K), or 135 K (26%; +84 K) with graphite, against 66 K. Those figures count as 650 °C the 2 that didn't grow below that, and the 7 that didn't decompose (1 with graphite)."], "members": [{"member": "NiAl(100)", "note": "Any metal from the precursor by itself grows at this compound face's rates, though it would soon cover the face, so such growth may be false. The precursor's carbon has no sink in the model's main runs, so any that stays shuts the face, and limits the growth by assumption. A lack of deposition by the precursor alone, or a window's upper end, is therefore no sign that it's stable. In the other limit, if its carbon can also become graphite with no barrier, which may be too easy, the precursor alone first goes on depositing at 125 °C in rev-vdW-DF2. Only bare C atoms and chains become graphite, so any other fragments can jam the face, and delay that by over 100 K. Near or below the simulated amounts of O*, DFT's layers rebuild the face or react, so their saturation is unsure, and a real face may go on reacting.", "rev-vdW-DF2": 398.0, "r²SCAN+rVV10": 448.0, "optB88-vdW": 373.0, "RPBE": 598.0}, {"member": "NiAl(110)", "note": "Perhaps lower in rev-vdW-DF2, optB88-vdW and RPBE. With shared crowding, 348 K. Any metal from the precursor by itself grows at this compound face's rates, though it would soon cover the face, so such growth may be false. The precursor's carbon has no sink in the model's main runs, so any that stays shuts the face, and limits the growth by assumption. A lack of deposition by the precursor alone, or a window's upper end, is therefore no sign that it's stable. In the other limit, if its carbon can also become graphite with no barrier, which may be too easy, the precursor alone first goes on depositing at 50 °C in rev-vdW-DF2. Only bare C atoms and chains become graphite, so any other fragments can jam the face, and delay that by over 100 K.", "rev-vdW-DF2": 323.0, "r²SCAN+rVV10": 348.0, "optB88-vdW": 323.0, "RPBE": 323.0}, {"member": "Ni₂Al₃(10-11)", "note": "No temperature can be given in RPBE. Perhaps lower in optB88-vdW. With shared crowding, 373 K. Any metal from the precursor by itself grows at this compound face's rates, though it would soon cover the face, so such growth may be false. The precursor's carbon has no sink in the model's main runs, so any that stays shuts the face, and limits the growth by assumption. A lack of deposition by the precursor alone, or a window's upper end, is therefore no sign that it's stable. In the other limit, if its carbon can also become graphite with no barrier, which may be too easy, the precursor alone first goes on depositing at 75 °C in rev-vdW-DF2. Only bare C atoms and chains become graphite, so any other fragments can jam the face, and delay that by over 100 K. Near or below the simulated amounts of C*, DFT's layers rebuild the face or react, so their saturation is unsure, and a real face may go on reacting.", "rev-vdW-DF2": 348.0, "r²SCAN+rVV10": 423.0, "optB88-vdW": 323.0}], "agreement": {"margin": 25.0, "all methods but RPBE": {"on_each_member's_sign": {"agree": 3, "disagree": 0}, "on_each_pair's_order": {"agree": 1, "disagree": 0, "too_close_to_tell": 2}}, "all methods": {"on_each_member's_sign": {"agree": 3, "disagree": 0}, "on_each_pair's_order": {"agree": 1, "disagree": 0, "too_close_to_tell": 2}}, "r²SCAN+rVV10 against rev-vdW-DF2": {"on_each_member's_sign": {"agree": 3, "disagree": 0}, "on_each_pair's_order": {"agree": 1, "disagree": 0, "too_close_to_tell": 2}, "mean_difference": 50.0, "mean_absolute_difference_as_percent_of_the_mean_size": 14.0, "mean_absolute_difference_in_changes_between_members_as_percent_of_their_mean_size": 66.7}, "optB88-vdW against rev-vdW-DF2": {"on_each_member's_sign": {"agree": 3, "disagree": 0}, "on_each_pair's_order": {"agree": 2, "disagree": 0, "too_close_to_tell": 1}, "mean_difference": -16.7, "mean_absolute_difference_as_percent_of_the_mean_size": 4.7, "mean_absolute_difference_in_changes_between_members_as_percent_of_their_mean_size": 33.3}, "RPBE against rev-vdW-DF2": {"on_each_member's_sign": {"agree": 2, "disagree": 0}, "on_each_pair's_order": {"agree": 1, "disagree": 0}, "mean_difference": 100.0, "mean_absolute_difference_as_percent_of_the_mean_size": 27.7, "mean_absolute_difference_in_changes_between_members_as_percent_of_their_mean_size": 266.7}}}, {"quantity": "the width of the film's window of self-limited growth up to 400 °C, in K (25 for each temperature in it)", "methods_and_checks": ["Our own mean-field simulations of thermal ALD on one face of the film, every 25 °C from 50 to 650 °C, with rate constants from plane-wave DFT: rev-vdW-DF2's structures and vibrations, and each functional's single points. Doses are 10 Pa of the precursor for 2 s and 100 Pa of each co-reactant for 10 s. optB88-vdW is close kin to rev-vdW-DF2, and RPBE has no dispersion, which can give a molecule a false barrier to landing. The model has only the film's own surface and buries free carbon only where a quantity says so, so it can miss the decomposition that ends a real window. It assumes that by-products never return, so that an uphill cycle can run, that a dose of Si or B limits itself, and that just one layer of a compound film can react in a cycle, and mixes freely. It also assumes that H and a co-reactant's own species don't crowd the precursor's, though in DFT's layers they do. Many windows rest on that, so a note gives rev-vdW-DF2's value with shared crowding where it differs. Each cycle has its own list of steps, whose choice can change a carbon-bearing precursor's growth hundreds of times, and decide whether there is any. A full layer can jam, since a step's products need their whole size in it, which can give a false lack of growth. Growth can be very sensitive to those sizes: making one residue 7% smaller cut one cycle's a hundredfold, and giving fragments that differ only in H their own sizes, in place of one, moved some onsets by over 200 K, in several functionals alike. Growth counts as the film's where it's near its composition, the precursor doesn't go on depositing with its residues, and no one foreign solid stays favoured, with over one atom a nm² of its foreign elements on the face, through all the doses (in unlimited growth, the precursor's) of the last cycle, or of most of the last ones where they swing. One usually is after some dose, so a real film may be impure. Growth doesn't count as self-limited where a longer dose of the precursor, or of a co-reactant with Al or Zn, was found to raise the deposit steeply, to several layers. All four functionals put every checked deposition from a halide, a carbonyl or RuO4 too far uphill, by about half of its enthalpy's mean size, so a lack of growth, or etching, may be false even where they agree. This model missed our pass mark against published processes (70% of each outcome right, and temperatures within 50 K, better than guessing their median and 75% in order). So did an earlier version, whose cases guided its changes. It ran at its own doses, on flat faces, and is fitted to no case, but wasn't built blind to any. Growth counted, self-limited or not, at any temperature that the paper tried, unless one foreign solid stayed favoured. The figures are rev-vdW-DF2's. Its new cases are too few for a pass. Of 6 processes that grew the metal, it grew it in 3, but all of those are just old cases with one more dose. In 6 that grew an oxide or a nitride, it grew no metal, but nothing else either. For 7 precursors, its temperatures of decomposition were a mean 219 K from the published ones (42% of the absolute temperature; +162 K with its sign), or 120 K (23%; +40 K) if their carbon can become graphite, against 85 K for guessing their median. Many of the published ones are only upper bounds, and one is disputed. On the old cases, which are no test of the changes, it grew the metal in 19 of the 24 that did (RPBE in 4, and rev-vdW-DF2 in 2 if every adsorbate crowds every other), and wrongly in 3 of the 11 that didn't. It was off by 78 K (16%; +58 K) in 18 lowest reported temperatures of growth, against 47 K for guessing, and by 267 K (50%; +255 K) in 8 of decomposition, or 126 K (24%; +37 K) with graphite, against 86 K. Temperatures outside 50 to 650 °C count as those ends, and without graphite 9 of the 15 precursors didn't decompose below 650 °C. Most of the processes that grew the metal burn the ligands of Ru, Rh or Ir, and none confirms the model's growth from a chloride, or of a silicide or an aluminide. The model also missed our pass mark on published processes for Co, Cu, Ni, Pt, W and four nitrides, with no silicide or aluminide among them. They were listed beforehand, but the model was then changed after runs on closely related cycles, and a few weren't calculated. In rev-vdW-DF2 it grew the metal in 13 of 15 that did (7 if every adsorbate crowds every other, and 4 in RPBE), though two of those were only a Cu precursor's own decomposition. The count stayed at 13 until more of nitrogen's steps were added, which made it 14, but that came after these results had been seen, so the gain is no test. It grew the metal in just 2 of 12 more that had been set aside as poorer tests. It grew a conducting nitride in 2 of 10 that did, and only from 450 °C. Of 28 that gave an oxide, another nitride or nothing, it wrongly grew the conductor in 11 (4 with that crowding), and nothing in 14. With O₂ or O₃ as the only co-reactant, all 12 processes of Co, Cu, Ni and W really gave oxides, but it gave the metal in 7. It was off by a mean 122 K (23% of the absolute temperature; +89 K with its sign) in 11 lowest reported temperatures of growth, most of all on the nitrides, against 79 K for guessing their median. In 11 temperatures of decomposition, many only bounds and none on Cu or Ni, it was off by 264 K (51%; +264 K), or 135 K (26%; +84 K) with graphite, against 66 K. Those figures count as 650 °C the 2 that didn't grow below that, and the 7 that didn't decompose (1 with graphite)."], "members": [{"member": "NiAl(100)", "note": "Any metal from the precursor by itself grows at this compound face's rates, though it would soon cover the face, so such growth may be false. The precursor's carbon has no sink in the model's main runs, so any that stays shuts the face, and limits the growth by assumption. A lack of deposition by the precursor alone, or a window's upper end, is therefore no sign that it's stable. In the other limit, if its carbon can also become graphite with no barrier, which may be too easy, the precursor alone first goes on depositing at 125 °C in rev-vdW-DF2. Only bare C atoms and chains become graphite, so any other fragments can jam the face, and delay that by over 100 K. At 250 to 275 °C in r²SCAN+rVV10; 375 °C in optB88-vdW the cycles don't settle, but swing, and their mean is given. Such swings need the model's uniform layer, and may not be real. Near or below the simulated amounts of O*, DFT's layers rebuild the face or react, so their saturation is unsure, and a real face may go on reacting.", "rev-vdW-DF2": 0.0, "r²SCAN+rVV10": 0.0, "optB88-vdW": 0.0, "RPBE": 0.0}, {"member": "NiAl(110)", "note": "Any metal from the precursor by itself grows at this compound face's rates, though it would soon cover the face, so such growth may be false. The precursor's carbon has no sink in the model's main runs, so any that stays shuts the face, and limits the growth by assumption. A lack of deposition by the precursor alone, or a window's upper end, is therefore no sign that it's stable. In the other limit, if its carbon can also become graphite with no barrier, which may be too easy, the precursor alone first goes on depositing at 50 °C in rev-vdW-DF2. Only bare C atoms and chains become graphite, so any other fragments can jam the face, and delay that by over 100 K.", "rev-vdW-DF2": 0.0, "r²SCAN+rVV10": 0.0, "optB88-vdW": 0.0, "RPBE": 0.0}, {"member": "Ni₂Al₃(10-11)", "note": "Any metal from the precursor by itself grows at this compound face's rates, though it would soon cover the face, so such growth may be false. The precursor's carbon has no sink in the model's main runs, so any that stays shuts the face, and limits the growth by assumption. A lack of deposition by the precursor alone, or a window's upper end, is therefore no sign that it's stable. In the other limit, if its carbon can also become graphite with no barrier, which may be too easy, the precursor alone first goes on depositing at 75 °C in rev-vdW-DF2. Only bare C atoms and chains become graphite, so any other fragments can jam the face, and delay that by over 100 K. Near or below the simulated amounts of C*, DFT's layers rebuild the face or react, so their saturation is unsure, and a real face may go on reacting.", "rev-vdW-DF2": 0.0, "r²SCAN+rVV10": 0.0, "optB88-vdW": 0.0, "RPBE": 0.0}], "agreement": {"margin": 25.0, "all methods but RPBE": {"on_each_member's_sign": {"agree": 0, "disagree": 0, "too_close_to_tell": 3}, "on_each_pair's_order": {"agree": 0, "disagree": 0, "too_close_to_tell": 3}}, "all methods": {"on_each_member's_sign": {"agree": 0, "disagree": 0, "too_close_to_tell": 3}, "on_each_pair's_order": {"agree": 0, "disagree": 0, "too_close_to_tell": 3}}, "r²SCAN+rVV10 against rev-vdW-DF2": {"on_each_member's_sign": {"agree": 0, "disagree": 0, "too_close_to_tell": 3}, "on_each_pair's_order": {"agree": 0, "disagree": 0, "too_close_to_tell": 3}, "mean_difference": 0.0, "mean_absolute_difference_as_percent_of_the_mean_size": null, "mean_absolute_difference_in_changes_between_members_as_percent_of_their_mean_size": null}, "optB88-vdW against rev-vdW-DF2": {"on_each_member's_sign": {"agree": 0, "disagree": 0, "too_close_to_tell": 3}, "on_each_pair's_order": {"agree": 0, "disagree": 0, "too_close_to_tell": 3}, "mean_difference": 0.0, "mean_absolute_difference_as_percent_of_the_mean_size": null, "mean_absolute_difference_in_changes_between_members_as_percent_of_their_mean_size": null}, "RPBE against rev-vdW-DF2": {"on_each_member's_sign": {"agree": 0, "disagree": 0, "too_close_to_tell": 3}, "on_each_pair's_order": {"agree": 0, "disagree": 0, "too_close_to_tell": 3}, "mean_difference": 0.0, "mean_absolute_difference_as_percent_of_the_mean_size": null, "mean_absolute_difference_in_changes_between_members_as_percent_of_their_mean_size": null}}}]}